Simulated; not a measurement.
{"material": "Fm-3m Ag(111) on R-3m RbDyO₂(10-14)", "family": "metals on semiconductors and insulators", "design": {"substrate": "RbDyO2", "film": "Ag", "fit": 1}, "method": "One abrupt interface between two stoichiometric slabs in vacuum, at 0 K, with the film strained to the substrate. Indices are on the axes of each space group's standard setting. Each crystal was relaxed beforehand in r²SCAN+rVV10 in VASP. The learned potential PET-MAD ranked its faces and endings, and with D3 chose the arrangement, and but for magnetic metals and some other magnets set the film's thinning and inner displacements and each slab's far face, which DFT holds as they are. r²SCAN+rVV10 in our DFT code (PAW, 480 eV, dipole correction) relaxed up to 6 Å on each side of the interface, and the same atoms of each slab alone, for up to three pairs of endings. The values are those of the pair with the highest work of separation less the cost of its two cuts, which is the potential's less what the bare slabs gain in DFT. Band edges are those of the unstrained bulk crystals in HSE06, plus any spin–orbit shift from r²SCAN in VASP, lined up by the atoms' potentials in each slab's middle, and followed to the interface along any field there.", "check_against_measurements": {"summary": "The barriers were compared with published measurements on 249 pairs, whatever face was measured and with a pair's two barriers related by its measured gap, and were 0.45 eV off for electrons and 0.53 for holes (root mean square), with the largest misses on wide gaps. Their differences between two substrates under one metal beat predicting none, though for electrons only narrowly without the gaps of over 5 eV, but those between two metals on one substrate didn't: they were 0.44 eV off against 0.38, though 70% of those measured at 0.2 eV or more had the right sign. The works were compared with those of 62 pairs, mostly from liquid drops on ceramics or glass and then raised by 28% (the median by which the solid metals' calculated surface energies exceed their liquids' measured surface tensions), and were 0.76 J/m² too high on average, most of all on nitrides, SiC and diamond, and their differences were worse than predicting none (1.04 against 0.54 J/m²). The dipole is unchecked. Where two metals' barriers were calculated to differ by 0.65 eV or more, the measured difference was typically a third of that, so a ranking of metals is the calculation's, and may not hold in real contacts. The 25 electron barriers that were calculated at 0.6 eV or less, with 1.5 eV or more for holes, were 0.5 eV too low on average. About a fifth of the library was added after this comparison: most of its magnets, ordered alloys and semimetals, every crystal of over 24 atoms, and those with Pr, Nd or a noble gas. Eleven electron barriers with those metals, seven of them Cr's, were then 0.77 eV off, or 0.43 without Cr on BN, which was 2.2 eV too low. Three more were stopped unfinished.", "properties": {"electron barrier": {"bar": "missed, with an error in a change of substrate of 0.63 eV, against a bar of 0.40 and 1.31 for predicting no change", "least_change_taken_as_resolved": "0.65 eV"}, "hole barrier": {"bar": "missed, with an error in a change of substrate of 0.80 eV, against a bar of 0.40 and 1.71 for predicting no change", "least_change_taken_as_resolved": "0.8 eV"}}, "failed": {"a barrier's change between two metals on one substrate": "an error of 0.44 eV, against a bar of 0.40 and 0.38 for predicting no change", "work of separation": "an error in a change of 1.04 J/m², against a bar of 0.45 and 0.54 for predicting no change"}}, "warnings": ["The 4f electrons of Dy are held in the core, as for a trivalent atom, by pslibrary's PAW files with an added f projector that was set by agreement with VASP.", "Nothing tests how far the two crystals would react in time, or whether this interface could be grown. Other faces, endings or oxygen contents can give very different values."], "caution": "Some of these results are doubtful; see the notes after them.", "substrate": {"formula": "RbDyO2", "space_group": "R-3m", "lattice_lengths_A": [3.466, 3.466, 19.428], "face": "(10-14)", "cells_in_the_ending": 1, "outer_planes_before_relaxing": "RbDyO, O at 0.5 Å, RbDyO at 2.7 Å", "on_the_relaxed_bare_face": "each element's outermost atom lies at a depth of 0.0 Å for Rb, 0.2 Å for O and 0.5 Å for Dy", "hse06_gap_eV": 5.04, "r2scan_rvv10_gap_without_spin_orbit_coupling_eV": 4.04, "spin_orbit_coupling_included": true, "bare_ionisation_energy_eV": 4.73, "bare_electron_affinity_eV": -0.31}, "film": {"formula": "Ag", "space_group": "Fm-3m", "lattice_lengths_A": [4.083, 4.083, 4.083], "face": "(111)", "cells_in_the_ending": 1, "outer_planes_before_relaxing": "Ag, Ag at 2.4 Å", "note": "The lattice lengths are the unstrained crystal's, and the bare levels the strained film's.", "bare_work_function_eV": 4.54}, "fit": "11 cells of Ag(111) on 3 of RbDyO₂(10-14), with [2-31] along [20-2-1], in 79.2 Å² and 151 atoms; the film is strained by +2.5% and −2.7% in the plane and +0.2% along its normal", "values": {"electron_barrier_eV": 2.66, "hole_barrier_eV": 2.37, "work_of_separation_J_per_m2": 0.66, "shortest_distance_across_A": 2.37, "interface_dipole_eV": 2.18}, "standard_errors": {}, "definitions": {"electron_barrier_eV": "The substrate's conduction edge less the Fermi level.", "hole_barrier_eV": "The Fermi level less the substrate's valence edge.", "work_of_separation_J_per_m2": "The energy to part the interface into two relaxed slabs, with the film still strained.", "shortest_distance_across_A": "The shortest distance between an atom of the substrate and one of the film.", "interface_dipole_eV": "How far joining raises the film's levels against the substrate's, from where a common vacuum level puts them."}, "search": ["the learned potential PET-MAD, with D3's dispersion, relaxed 32 placings, and has a work of separation of 0.66 J/m² for this one", "RbDyO₂ ends, before relaxing and in one cell of its face, in RbDyO, O at 0.5 Å, RbDyO at 2.7 Å", "the potential has no spin, and was given Y in place of Dy"], "other_endings": [], "bonding": "shortest distance across 2.37 Å (Ag–O, the film's atom first); contacts within 1.17 times their covalent radii and 0.7 Å of both atoms' shortest: Ag–O 2.5 per nm² at 2.37–2.38 Å, Ag–Rb 8.8 per nm² at 3.16–3.71 Å, Ag–Dy 5.1 per nm² at 3.24–3.66 Å", "structure": {"cell_A": [[0.0, 7.613, 0.0], [-10.399, 0.0, 0.0], [0.0, 0.0, 44.8]], "symbols": "O Rb Dy O O Rb Dy O O Rb Dy O O Rb Dy O O Rb Dy O O Rb Dy O O Rb Dy O O Rb Dy O O Rb Dy O O Rb Dy O O Rb Dy O O Rb Dy O O Rb Dy O O Rb Dy O O Rb Dy O O Rb Dy O O Rb Dy O O Rb Dy O O Rb Dy O O Rb Dy O O Rb Dy O O Rb Dy O O Rb Dy O O Rb Dy O Ag Ag Ag Ag Ag Ag Ag Ag Ag Ag Ag Ag Ag Ag Ag Ag Ag Ag Ag Ag Ag Ag Ag Ag Ag Ag Ag Ag Ag Ag Ag Ag Ag Ag Ag Ag Ag Ag Ag Ag Ag Ag Ag Ag Ag Ag Ag Ag Ag Ag Ag Ag Ag Ag Ag", "substrate_atoms": 96, "positions_from_the_learned_potential_A": [[-3.47, 6.51, 7.27], [-5.19, 4.13, 6.98], [-5.2, 0.28, 7.53], [-3.47, 1.85, 7.64], [-5.2, 0.47, 9.71], [-3.46, 5.7, 9.92], [-3.47, 2.0, 9.92], [-5.2, 3.46, 10.2], [-3.47, 2.03, 12.25], [-5.2, 7.33, 12.5], [-5.2, 3.53, 12.5], [-3.47, 5.03, 12.75], [-5.2, 3.61, 14.81], [-3.47, 1.3, 15.06], [-3.47, 5.11, 15.06], [-5.2, 6.61, 15.31], [-3.47, 5.19, 17.36], [-5.2, 2.88, 17.61], [-5.2, 6.68, 17.61], [-3.47, 0.57, 17.86], [-5.2, 6.76, 19.91], [-3.47, 4.46, 20.16], [-3.47, 0.65, 20.16], [-5.2, 2.15, 20.41], [-3.46, 0.72, 22.46], [-5.2, 6.06, 22.84], [-5.2, 2.19, 22.74], [-3.47, 3.73, 23.01], [-5.2, 2.27, 24.98], [-6.94, 7.6, 25.49], [-6.94, 3.77, 25.25], [-5.19, 5.17, 25.57], [-0.0, 6.51, 7.27], [-1.72, 4.13, 6.98], [-1.74, 0.28, 7.53], [-0.0, 1.85, 7.64], [-1.73, 0.47, 9.71], [-10.4, 5.7, 9.92], [-0.0, 2.0, 9.92], [-1.73, 3.46, 10.2], [-0.0, 2.03, 12.25], [-1.73, 7.33, 12.5], [-1.73, 3.53, 12.5], [-0.0, 5.03, 12.75], [-1.73, 3.61, 14.81], [-0.0, 1.3, 15.06], [-0.0, 5.11, 15.06], [-1.73, 6.61, 15.31], [-0.0, 5.19, 17.36], [-1.73, 2.88, 17.61], [-1.73, 6.68, 17.61], [-0.0, 0.57, 17.86], [-1.73, 6.76, 19.91], [-0.0, 4.46, 20.16], [-0.0, 0.65, 20.16], [-1.73, 2.15, 20.41], [-10.4, 0.72, 22.46], [-1.73, 6.05, 22.82], [-1.73, 2.2, 22.74], [-0.01, 3.73, 23.01], [-1.73, 2.3, 24.98], [-3.48, 0.04, 25.48], [-3.46, 3.76, 25.26], [-1.76, 5.22, 25.57], [-6.94, 6.51, 7.27], [-8.66, 4.13, 6.98], [-8.67, 0.28, 7.53], [-6.94, 1.85, 7.64], [-8.67, 0.47, 9.71], [-6.93, 5.7, 9.92], [-6.93, 2.0, 9.92], [-8.67, 3.46, 10.2], [-6.93, 2.03, 12.25], [-8.67, 7.33, 12.5], [-8.67, 3.53, 12.5], [-6.93, 5.03, 12.75], [-8.67, 3.61, 14.81], [-6.93, 1.3, 15.06], [-6.93, 5.11, 15.06], [-8.67, 6.61, 15.31], [-6.93, 5.19, 17.36], [-8.67, 2.88, 17.61], [-8.67, 6.68, 17.61], [-6.93, 0.57, 17.86], [-8.67, 6.76, 19.91], [-6.93, 4.46, 20.16], [-6.93, 0.65, 20.16], [-8.67, 2.15, 20.41], [-6.94, 0.72, 22.46], [-8.66, 6.04, 22.77], [-8.67, 2.2, 22.74], [-6.92, 3.72, 23.0], [-8.67, 2.28, 24.98], [-10.39, 0.05, 25.45], [-10.38, 3.8, 25.26], [-8.66, 5.2, 25.4], [-0.36, 5.27, 37.82], [-0.09, 3.62, 35.45], [-1.71, 4.05, 33.11], [-0.54, 5.16, 30.72], [-0.26, 3.43, 28.47], [-2.25, 7.35, 37.82], [-1.98, 5.7, 35.45], [-3.6, 6.13, 33.11], [-2.38, 7.21, 30.79], [-2.07, 5.52, 28.0], [-1.31, 2.51, 37.82], [-1.03, 0.86, 35.45], [-2.66, 1.28, 33.11], [-1.47, 2.39, 30.81], [-1.19, 0.7, 28.5], [-5.09, 6.66, 37.82], [-4.81, 5.01, 35.45], [-6.44, 5.43, 33.11], [-5.24, 6.51, 30.81], [-5.0, 4.91, 28.03], [-4.14, 1.81, 37.82], [-3.87, 0.16, 35.45], [-5.49, 0.59, 33.11], [-4.28, 1.72, 30.79], [-4.02, 7.59, 28.57], [-3.2, 4.58, 37.82], [-2.92, 2.93, 35.45], [-4.55, 3.36, 33.11], [-3.33, 4.52, 30.58], [-3.09, 2.76, 28.39], [-7.92, 5.97, 37.82], [-7.65, 4.32, 35.45], [-9.27, 4.74, 33.11], [-8.09, 5.82, 30.8], [-7.84, 4.17, 28.37], [-6.98, 1.12, 37.82], [-6.71, 7.09, 35.45], [-8.33, 7.51, 33.11], [-7.1, 1.05, 30.78], [-6.85, 6.94, 28.57], [-6.03, 3.89, 37.82], [-5.76, 2.24, 35.45], [-7.38, 2.67, 33.11], [-6.13, 3.82, 30.66], [-5.88, 2.11, 28.32], [-9.81, 0.43, 37.82], [-9.54, 6.39, 35.45], [-0.77, 6.82, 33.11], [-9.93, 0.32, 30.77], [-9.66, 6.24, 28.41], [-8.87, 3.2, 37.82], [-8.6, 1.55, 35.45], [-10.22, 1.97, 33.11], [-9.01, 3.09, 30.78], [-8.72, 1.44, 28.37]], "relaxed_positions_A": [[-3.47, 6.51, 7.27], [-5.19, 4.13, 6.98], [-5.2, 0.28, 7.53], [-3.47, 1.85, 7.64], [-5.2, 0.47, 9.71], [-3.46, 5.7, 9.92], [-3.47, 2.0, 9.92], [-5.2, 3.46, 10.2], [-3.47, 2.03, 12.25], [-5.2, 7.33, 12.5], [-5.2, 3.53, 12.5], [-3.47, 5.03, 12.75], [-5.2, 3.61, 14.81], [-3.47, 1.3, 15.06], [-3.47, 5.11, 15.06], [-5.2, 6.61, 15.31], [-3.47, 5.19, 17.36], [-5.2, 2.88, 17.61], [-5.2, 6.68, 17.61], [-3.47, 0.57, 17.86], [-5.2, 6.76, 19.91], [-3.47, 4.46, 20.16], [-3.47, 0.65, 20.16], [-5.2, 2.15, 20.41], [-3.47, 0.73, 22.46], [-5.2, 6.07, 22.79], [-5.2, 2.2, 22.72], [-3.47, 3.74, 23.01], [-5.2, 2.28, 24.96], [-6.95, 7.63, 25.42], [-6.95, 3.78, 25.21], [-5.19, 5.18, 25.6], [-0.0, 6.51, 7.27], [-1.72, 4.13, 6.98], [-1.74, 0.28, 7.53], [-0.0, 1.85, 7.64], [-1.73, 0.47, 9.71], [-10.4, 5.7, 9.92], [-0.0, 2.0, 9.92], [-1.73, 3.46, 10.2], [0.0, 2.03, 12.25], [-1.73, 7.33, 12.5], [-1.73, 3.53, 12.5], [0.0, 5.03, 12.75], [-1.73, 3.61, 14.81], [0.0, 1.3, 15.06], [0.0, 5.11, 15.06], [-1.73, 6.61, 15.31], [0.0, 5.19, 17.36], [-1.73, 2.88, 17.61], [-1.73, 6.68, 17.61], [0.0, 0.57, 17.86], [-1.73, 6.76, 19.91], [0.0, 4.46, 20.16], [0.0, 0.65, 20.16], [-1.73, 2.15, 20.41], [-10.4, 0.73, 22.46], [-1.73, 6.07, 22.78], [-1.73, 2.21, 22.72], [-0.01, 3.74, 23.0], [-1.73, 2.3, 24.95], [-3.47, 0.05, 25.41], [-3.46, 3.75, 25.22], [-1.76, 5.22, 25.59], [-6.94, 6.51, 7.27], [-8.66, 4.13, 6.98], [-8.67, 0.28, 7.53], [-6.94, 1.85, 7.64], [-8.67, 0.47, 9.71], [-6.93, 5.7, 9.92], [-6.93, 2.0, 9.92], [-8.67, 3.46, 10.2], [-6.93, 2.03, 12.25], [-8.67, 7.33, 12.5], [-8.67, 3.53, 12.5], [-6.93, 5.03, 12.75], [-8.67, 3.61, 14.81], [-6.93, 1.3, 15.06], [-6.93, 5.11, 15.06], [-8.67, 6.61, 15.31], [-6.93, 5.19, 17.36], [-8.67, 2.88, 17.61], [-8.67, 6.68, 17.61], [-6.93, 0.57, 17.86], [-8.67, 6.76, 19.91], [-6.93, 4.46, 20.16], [-6.93, 0.65, 20.16], [-8.67, 2.15, 20.41], [-6.93, 0.73, 22.46], [-8.66, 6.05, 22.73], [-8.67, 2.2, 22.72], [-6.92, 3.73, 22.99], [-8.67, 2.29, 24.97], [-10.39, 0.05, 25.39], [-10.38, 3.8, 25.22], [-8.66, 5.21, 25.37], [-0.38, 5.34, 37.74], [-0.11, 3.69, 35.38], [-1.73, 4.11, 33.03], [-0.53, 5.18, 30.65], [-0.25, 3.42, 28.42], [-2.27, 7.41, 37.74], [-2.0, 5.76, 35.38], [-3.62, 6.19, 33.03], [-2.38, 7.23, 30.72], [-2.06, 5.51, 27.92], [-1.33, 2.57, 37.74], [-1.05, 0.92, 35.38], [-2.68, 1.34, 33.03], [-1.47, 2.42, 30.74], [-1.19, 0.69, 28.45], [-5.11, 6.72, 37.74], [-4.83, 5.07, 35.38], [-6.46, 5.5, 33.03], [-5.24, 6.54, 30.74], [-5.0, 4.88, 27.96], [-4.16, 1.88, 37.74], [-3.89, 0.23, 35.38], [-5.51, 0.65, 33.03], [-4.28, 1.74, 30.72], [-4.01, 7.59, 28.52], [-3.22, 4.64, 37.74], [-2.94, 2.99, 35.38], [-4.57, 3.42, 33.03], [-3.33, 4.55, 30.49], [-3.08, 2.75, 28.35], [-7.94, 6.03, 37.74], [-7.67, 4.38, 35.38], [-9.29, 4.8, 33.03], [-8.09, 5.84, 30.73], [-7.84, 4.16, 28.33], [-7.0, 1.18, 37.74], [-6.72, 7.15, 35.38], [-8.35, 7.57, 33.03], [-7.1, 1.07, 30.71], [-6.85, 6.94, 28.52], [-6.05, 3.95, 37.74], [-5.78, 2.3, 35.38], [-7.4, 2.73, 33.03], [-6.13, 3.84, 30.59], [-5.87, 2.11, 28.29], [-9.83, 0.49, 37.74], [-9.56, 6.46, 35.38], [-0.78, 6.88, 33.03], [-9.93, 0.34, 30.7], [-9.65, 6.25, 28.37], [-8.89, 3.26, 37.74], [-8.61, 1.61, 35.38], [-10.24, 2.04, 33.03], [-9.01, 3.11, 30.72], [-8.72, 1.43, 28.33]], "largest_force_eV_per_A": 0.053}, "notes_on_the_results": {"known_limit": "Against measurements of liquid metals on crystals with a gap, this method's works of separation did worse than predicting no change. They are those of ideal, clean faces, and can be many times the measured ones, above all on diamond, SiC and nitrides. Where our DFT code holds a lanthanide's 4f shell in the core, it uses pslibrary's PAW files with an added f projector. That projector was set by agreement with VASP, so a repeat in VASP isn't wholly independent. "}, "run_times": ["structure search with the learned potential PET-MAD and D3 (151 atoms): 179 s on 16 vCPUs (AMD EPYC).", "r²SCAN+rVV10 potentials and edges of a bulk crystal in our DFT code (4 atoms): 6 s on 16 vCPUs (AMD EPYC).", "HSE06 band edges of a bulk crystal in our DFT code (4 atoms): 16 s on 16 vCPUs (AMD EPYC).", "r²SCAN+rVV10 relaxation of a slab in our DFT code, 3 runs (55 to 151 atoms): 24 to 721 s each on 16 vCPUs (AMD EPYC).", "r²SCAN+rVV10 single point of a slab in our DFT code, 3 runs (55 to 151 atoms): 54 to 579 s each on 16 vCPUs (AMD EPYC, Intel Xeon)."]}